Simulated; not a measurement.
{"series": "Adsorption of the methylchlorosilanes on Si(100)-(2×1), with one Cl on each dimer atom", "what_changes": "the number of Cl", "about": "These values are gathered from the members' own records, and the series may have further members that aren't given here. A pair of members is compared in the methods that have both. The methods disagree on it if two put it in opposite orders, each by more than any stated margin, and it's otherwise too close to tell if one is within that margin. Signs are counted likewise. A percentage is null where the mean size is within the margin. Agreement between methods doesn't show that they're right.", "quantities": [{"quantity": "adsorption energy, in eV", "methods_and_checks": ["Plane-wave PAW DFT, with one adsorbate in a periodic slab's cell. A learned potential proposed the poses, r²SCAN+rVV10 relaxed the best, and the other functionals took its lowest structure, which they relaxed again on metals and left as it was elsewhere, so another form may be lower in them. Each value is for the lowest structure found in which the adsorbate stays whole, counted from the clean slab and the free adsorbate, and is negative for binding. A member that reacted in every start, or in effect in its lowest structure, is missing. Reactions weren't searched for and no barrier was calculated, so a member with no remark on a lower product may be only metastable too. Members can also differ in their cell, as each one's coverage shows, and unlike surfaces in their slab's thickness and in how fully they're ended."], "members": [{"member": "SiMe4", "note": "0.8 per nm²; no bond to the surface; its class is unchecked against measurements", "r²SCAN+rVV10": -0.29, "rev-vdW-DF2": -0.27, "RPBE-D3": -0.29, "HSE06-D3": -0.33, "ωB97M-V": -0.33}, {"member": "SiMe3Cl", "note": "0.8 per nm²; no bond to the surface; its class is unchecked against measurements", "r²SCAN+rVV10": -0.3, "rev-vdW-DF2": -0.28, "RPBE-D3": -0.29, "HSE06-D3": -0.36, "ωB97M-V": -0.34}, {"member": "SiMe2Cl2", "note": "0.8 per nm²; no bond to the surface; its class is unchecked against measurements", "r²SCAN+rVV10": -0.3, "rev-vdW-DF2": -0.28, "RPBE-D3": -0.29, "HSE06-D3": -0.36, "ωB97M-V": -0.34}, {"member": "SiMeCl3", "note": "0.8 per nm²; no bond to the surface; its class is unchecked against measurements", "r²SCAN+rVV10": -0.3, "rev-vdW-DF2": -0.28, "RPBE-D3": -0.28, "HSE06-D3": -0.36, "ωB97M-V": -0.34}, {"member": "SiCl4", "note": "0.8 per nm²; no bond to the surface; its class is unchecked against measurements", "r²SCAN+rVV10": -0.28, "rev-vdW-DF2": -0.26, "RPBE-D3": -0.25, "HSE06-D3": -0.36, "ωB97M-V": -0.32}], "agreement": {"margin": 0.05, "all methods": {"on_each_member's_sign": {"agree": 5, "disagree": 0}, "on_each_pair's_order": {"agree": 0, "disagree": 0, "too_close_to_tell": 10}}, "rev-vdW-DF2 against r²SCAN+rVV10": {"on_each_member's_sign": {"agree": 5, "disagree": 0}, "on_each_pair's_order": {"agree": 0, "disagree": 0, "too_close_to_tell": 10}, "mean_difference": 0.02, "mean_absolute_difference_as_percent_of_the_mean_size": 6.8, "mean_absolute_difference_in_changes_between_members_as_percent_of_their_mean_size": null}, "RPBE-D3 against r²SCAN+rVV10": {"on_each_member's_sign": {"agree": 5, "disagree": 0}, "on_each_pair's_order": {"agree": 0, "disagree": 0, "too_close_to_tell": 10}, "mean_difference": 0.014, "mean_absolute_difference_as_percent_of_the_mean_size": 4.8, "mean_absolute_difference_in_changes_between_members_as_percent_of_their_mean_size": null}, "HSE06-D3 against r²SCAN+rVV10": {"on_each_member's_sign": {"agree": 5, "disagree": 0}, "on_each_pair's_order": {"agree": 0, "disagree": 0, "too_close_to_tell": 10}, "mean_difference": -0.06, "mean_absolute_difference_as_percent_of_the_mean_size": 20.4, "mean_absolute_difference_in_changes_between_members_as_percent_of_their_mean_size": null}, "ωB97M-V against r²SCAN+rVV10": {"on_each_member's_sign": {"agree": 5, "disagree": 0}, "on_each_pair's_order": {"agree": 0, "disagree": 0, "too_close_to_tell": 10}, "mean_difference": -0.04, "mean_absolute_difference_as_percent_of_the_mean_size": 13.6, "mean_absolute_difference_in_changes_between_members_as_percent_of_their_mean_size": null}}}]}